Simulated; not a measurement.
{"film": "amorphous In–Ga–Zn oxide (In:Ga:Zn = 3:1:2)", "defect": "an added H₂ molecule", "series": "H₂ molecules in amorphous In–Ga–Zn oxide (In:Ga:Zn = 3:1:2), from site to site", "method": "Plane-wave PAW DFT in our DFT code, at the one k-point (¼, ¼, ¼) and at the film's own fixed lattice. r²SCAN found the structures, with the middle of a smooth cutoff at 330 eV in the searches and then at 540 eV. HSE06, DD-PBE0 and HISS are single points at those structures, at 510 eV. DD-PBE0 has 1/ε∞ = 0.26 of exact exchange, by the film's calculated ε∞, and HISS is a double range-separated hybrid. An even number of electrons was relaxed without spin, and then tested for a lower magnetic state in r²SCAN, but in the hybrids only at saddles with a narrow gap. \"HSE06, relaxed\" is no single point, but has each structure converged again in HSE06. At each charge DFT relaxed starting structures about the site, and for a full shell that stayed there a learned potential proposed more. The lowest form at the site was taken, which needn't be the lowest in the cell. Where hops were searched, it then settled, step by step, into any lower minimum that it reaches with its electrons kept, either over less than 0.2 eV or, if that minimum is no hop away, by a way no higher than its lowest hop. Values are for the settled form unless they say otherwise. Only intact H₂ was searched, and a split pair may lie lower. Its turning is treated as a harmonic vibration, which is crude in a wide void. A hop moves an O or H by over 1.5 Å to another site, or changes what an H is bonded to. It keeps any trapped electrons at every minimum and saddle on its way, and in r²SCAN has a barrier back of at least 0.15 eV. Its barrier is r²SCAN's highest saddle over the start, with no zero-point energy or correction for images. Where it has several, those within 0.1 eV of that one were tested too, and some lower ones, as where its prefactor is large. Its rate adds the waiting time over any of them that lengthens the wait by a quarter or more in some method. An untested one may still be the slowest. A rate is along that one way, and counts no time in any minimum but the start. A hop's end may fall further. A single hop may be undone, so these aren't the activation energies of diffusion. Climbing-image nudged elastic bands (NEBs) ran towards the likeliest neighbouring minima. A saddle was sought at each hump, and any that converged was relaxed down both sides, until saddles, or NEBs with no hump, joined the two ends, or a few rounds had run. The lowest hops found are given, with each sort of end in turn. Rates are from harmonic transition-state theory with quantum modes and no thermal expansion, times Skodje and Truhlar's tunnelling factor for a parabolic barrier. A prefactor is one saddle's rate divided by exp(−barrier/kT), so it includes the zero-point energy, which the barrier leaves out. Every method's rate has r²SCAN's prefactor, in which any other mode within 15 cm⁻¹ of zero counts as 15. The modes are the whole cell's, at the lower cutoff. Structures and charges are r²SCAN's. In, Ga and Zn count as bonded to O within 2.65, 2.35 and 2.5 Å, and to H within 2.45, 2.2 and 2.25. A bond to O is broken or made if it passes that by 0.15 Å on both sides. Coordinates are in Å from the O, the vacant site, the H or the middle of two H.", "film's_making": "The film is modelled by 7 cubic, periodic and stoichiometric cells of 168 atoms, with no surface and no hydrogen of their own. A learned potential cooled each from a melt, at 10 K/ps from 1,900 to 700 K, at no pressure. 1 more of this film's cells was dropped for beginning to crystallise. r²SCAN relaxed the cells to zero pressure, though a cube keeps a shear stress of about 1 GPa, and aged them: it put a vacancy (neutral, and +2) or a proton at each O, or a hydride beside each metal atom, relaxed, undid that and relaxed again, and kept any form that was over 0.04 eV lower with no O–O or metal–metal bond. A wider search can still find lower ones. A sputtered or ALD film isn't made so, and its structure may differ.", "known_errors": "At 34 sites r²SCAN's search was repeated with twice the effort and another seed. Of their 50 lowest barriers, 37 stayed within 0.05 eV. The rest moved by a median of 24%, and three several-fold, mostly as the defect began in another form. At the full cutoff and with opposite finite differences, 12 hops' r²SCAN prefactors moved by 0.08 of a decade (root mean square; 20%), but the harmonic approximation itself wasn't tested. Converged again in cells eight times as large, in r²SCAN at the lower cutoff, 61 barriers moved by 0.10 eV (root mean square; 12% of their mean), and most where the defect rearranges the film widely. Nine more had saddles whose filled level lay over r²SCAN's conduction edge or within 0.3 eV of it, and at least four of those ionised. Even with their electrons kept at the defect, the nine fell by 25% on average (17% in HSE06 at those structures), and two by over 75%. At the same structures, 31 r²SCAN barriers differed in VASP by 0.05 eV (root mean square; 6%). Against the RPA at the same structures, 36 barriers of defects with H were on average 12% lower in r²SCAN, and 7 to 8% in HSE06 and DD-PBE0, while HISS's scattered by 12%. For 24 of bare vacancies, the root mean square difference was 5% in HSE06 and DD-PBE0, 10% in r²SCAN and 14% in HISS.", "lab_check": "We found no measured barrier or rate that is known to be this defect's, so these values are unchecked. Models of films' anneals and transistors' drift that were built on like calculations have missed their tests against measurements.", "cell": {"atoms": "In36 Ga12 Zn24 O96", "side_Å": 13.01, "film's_density_g/cm³": 6.19}, "site": "cell 5, site 86, an O that was chosen beside its cell's widest void", "charges": [{"charge": "0", "start": {"hydrogen_is": "H₂", "hydrogen": [{"nearest_O_Å": 2.28, "other_H_Å": 0.747, "Bader_charge_e": -0.02}, {"nearest_O_Å": 2.383, "other_H_Å": 0.747, "Bader_charge_e": -0.01}]}, "search": "33 relaxations at neighbouring places, 30 NEBs and 32 saddles", "hops": [{"hop": "from H₂ to one H on metal and a hydroxyl", "saddles_on_the_way": 2, "H_moves_Å": [0.58, 2.57], "film's_change": {"furthest_move": "O by 1.05 Å", "move_over_0.5_Å": "6 O, 3 In and 1 Zn", "bonds_broken": "2 In–O", "bonds_made": "3 In–O and 1 Ga–O"}, "saddle": {"its_unstable_mode_moves_most": "H", "hydrogen": [{"nearest_O_Å": 2.282, "its_metals": "In at 2.19 Å (5 O)", "other_H_Å": 1.171, "Bader_charge_e": -0.48}, {"nearest_O_Å": 1.12, "next_O_Å": 2.55, "between_those_O_Å": 2.79, "nearest_O's_metals": "Ga at 1.90 Å (4 O), In at 2.16 Å (5 O), In at 2.33 Å (6 O)", "other_H_Å": 1.171, "Bader_charge_e": 0.48}], "atoms_within_3.5_Å_of_the_moving_H_xyz": "H 0.00 0.00 0.00; H 0.85 -0.33 -0.73; In -0.82 -1.78 0.98; O 1.78 -0.68 -1.26; O -2.39 -1.07 -0.22; O 1.29 -1.71 1.57; O 2.15 1.34 0.83; In 0.31 2.59 0.93; O -1.85 1.71 1.16; O -0.15 -2.67 -0.88; O -0.58 0.09 -2.84; In -1.50 -1.60 -2.06; Ga 2.25 -2.00 0.03; In 1.89 0.07 2.55; O -1.36 -0.75 2.82; O 0.09 3.09 -1.10; In 2.95 1.12 -1.07; O 0.33 1.62 2.92; In -1.16 2.02 -2.42; Ga -1.52 1.09 2.84", "imaginary_wavenumber_cm⁻¹": 551}, "end": {"hydrogen_is": "one H on metal and a hydroxyl", "hydrogen": [{"nearest_O_Å": 2.482, "its_metals": "In at 1.89 Å (5 O), In at 2.25 Å (6 O)", "other_H_Å": 3.099, "Bader_charge_e": -0.46}, {"nearest_O_Å": 0.983, "next_O_Å": 1.75, "between_those_O_Å": 2.7, "nearest_O's_metals": "In at 2.18 Å (5 O), In at 2.22 Å (6 O), In at 2.34 Å (5 O)", "other_H_Å": 3.099, "Bader_charge_e": 0.6}]}, "end_over_the_start_eV": {"r²SCAN": 0.29, "HSE06": 0.33, "DD-PBE0": 0.34, "HISS": 0.5, "HSE06, relaxed": 0.32}, "barrier_eV": {"r²SCAN": 0.97, "HSE06": 0.94, "DD-PBE0": 0.95, "HISS": 1.06, "HSE06, relaxed": 0.95}, "barrier's_range_across_methods": {"eV": 0.11, "percent_of_their_mean": 12}, "zero-point_change_eV": -0.07, "other_saddles_that_slow_it": [{"over_r²SCAN's_highest_eV": {"r²SCAN": 0.0, "HSE06": -0.1, "DD-PBE0": -0.11, "HISS": -0.2}, "imaginary_wavenumber_cm⁻¹": 31, "zero-point_change_eV": 0.05, "prefactor_THz": {"100 °C": 3.9, "250 °C": 5.2, "400 °C": 5.7}}], "rates": {"100 °C": {"prefactor_THz": 41.0, "log10_of_the_rate_per_second": {"r²SCAN": -0.5, "HSE06": 0.7, "DD-PBE0": 0.6, "HISS": -0.7, "HSE06, relaxed": 0.6}, "range_in_decades": 1.4, "H's_rate_over_D's": 1.1}, "250 °C": {"prefactor_THz": 20.0, "log10_of_the_rate_per_second": {"r²SCAN": 3.3, "HSE06": 4.1, "DD-PBE0": 4.0, "HISS": 3.1, "HSE06, relaxed": 4.0}, "range_in_decades": 1.0, "H's_rate_over_D's": 1.3}, "400 °C": {"prefactor_THz": 13.0, "log10_of_the_rate_per_second": {"r²SCAN": 5.4, "HSE06": 5.9, "DD-PBE0": 5.9, "HISS": 5.2, "HSE06, relaxed": 5.8}, "range_in_decades": 0.7, "H's_rate_over_D's": 1.4}}, "notes": ["Its rates, and H's over D's (in r²SCAN), count the other saddle given too, while the barrier and the prefactor beside them are those of r²SCAN's highest alone. A height over it is from single points at both saddles, as the search left them, with spin tested only at a narrow gap. Relaxed HSE06 takes HSE06's."]}, {"hop": "H₂ moves to another place", "saddles_on_the_way": 1, "H_moves_Å": [3.87, 3.95], "film's_change": {"furthest_move": "In by 0.61 Å", "move_over_0.5_Å": "1 In and 1 O", "bonds_broken": "1 In–O", "bonds_made": "1 In–O and 1 Zn–O"}, "saddle": {"its_unstable_mode_moves_most": "H", "hydrogen": [{"nearest_O_Å": 2.029, "its_metals": "In at 2.21 Å (5 O)", "other_H_Å": 0.751, "Bader_charge_e": -0.05}, {"nearest_O_Å": 1.852, "its_metals": "In at 2.28 Å (5 O)", "other_H_Å": 0.751, "Bader_charge_e": 0.02}], "atoms_within_3.5_Å_of_the_moving_H_xyz": "H 0.00 0.00 0.00; H 0.03 0.50 0.56; O 0.78 -1.82 -0.45; In 2.15 -0.33 0.42; O -1.97 -0.70 1.02; O 1.73 1.31 -0.95; In -1.38 -1.97 -0.65; O -0.42 2.11 1.35; Ga -2.05 1.17 1.07; In -0.05 2.68 -0.74; O -2.23 1.72 -0.67; O 1.75 -0.82 2.41; O -2.40 -0.85 -2.02; Ga 1.32 -2.12 -2.16", "imaginary_wavenumber_cm⁻¹": 260}, "end": {"hydrogen_is": "H₂", "hydrogen": [{"nearest_O_Å": 2.197, "its_metals": "Zn at 2.06 Å (4 O)", "other_H_Å": 0.758, "Bader_charge_e": -0.06}, {"nearest_O_Å": 1.836, "its_metals": "Zn at 2.15 Å (4 O)", "other_H_Å": 0.758, "Bader_charge_e": 0.04}]}, "end_over_the_start_eV": {"r²SCAN": 0.99, "HSE06": 1.02, "DD-PBE0": 1.02, "HISS": 1.09}, "barrier_eV": {"r²SCAN": 1.22, "HSE06": 1.23, "DD-PBE0": 1.24, "HISS": 1.28, "HSE06, relaxed": 1.22}, "barrier's_range_across_methods": {"eV": 0.06, "percent_of_their_mean": 5}, "zero-point_change_eV": 0.05, "rates": {"100 °C": {"prefactor_THz": 1.9, "log10_of_the_rate_per_second": {"r²SCAN": -4.2, "HSE06": -4.3, "DD-PBE0": -4.4, "HISS": -5.0, "HSE06, relaxed": -4.2}, "range_in_decades": 0.8, "H's_rate_over_D's": 1.0}, "250 °C": {"prefactor_THz": 2.6, "log10_of_the_rate_per_second": {"r²SCAN": 0.6, "HSE06": 0.6, "DD-PBE0": 0.5, "HISS": 0.1, "HSE06, relaxed": 0.7}, "range_in_decades": 0.6, "H's_rate_over_D's": 1.2}, "400 °C": {"prefactor_THz": 3.0, "log10_of_the_rate_per_second": {"r²SCAN": 3.3, "HSE06": 3.3, "DD-PBE0": 3.2, "HISS": 2.9, "HSE06, relaxed": 3.4}, "range_in_decades": 0.4, "H's_rate_over_D's": 1.3}}, "notes": ["At the end, relaxing in HSE06 led to another structure, with a move of 2.3 Å, so that has no value."]}, {"hop": "from H₂ to one H on metal and a hydroxyl", "saddles_on_the_way": 1, "H_moves_Å": [2.55, 0.88], "film's_change": {"furthest_move": "O by 0.50 Å", "bonds_broken": "1 In–O"}, "saddle": {"its_unstable_mode_moves_most": "H", "hydrogen": [{"nearest_O_Å": 1.422, "next_O_Å": 2.24, "between_those_O_Å": 2.61, "nearest_O's_metals": "In at 2.15 Å (5 O), In at 2.20 Å (5 O), Zn at 2.27 Å (5 O)", "its_metals": "In at 2.34 Å (5 O), In at 2.44 Å (5 O)", "other_H_Å": 0.9, "Bader_charge_e": 0.31}, {"nearest_O_Å": 2.316, "its_metals": "In at 2.01 Å (5 O)", "other_H_Å": 0.9, "Bader_charge_e": -0.35}], "atoms_within_3.5_Å_of_the_moving_H_xyz": "H 0.00 0.00 0.00; H 0.76 -0.34 0.34; O -1.14 0.47 -0.71; O -1.18 0.23 1.89; In 0.38 0.61 -2.22; In 1.81 1.20 1.11; In -2.23 -1.00 0.51; O 1.63 1.74 -0.93; Zn -1.36 1.93 1.03; O -0.86 -2.46 0.14; O 0.86 -1.37 -2.53; O 0.42 2.69 1.70; Ga -0.16 -0.43 3.19; In -0.09 -3.03 -1.74", "imaginary_wavenumber_cm⁻¹": 684}, "end": {"hydrogen_is": "one H on metal and a hydroxyl", "hydrogen": [{"nearest_O_Å": 0.973, "next_O_Å": 1.87, "between_those_O_Å": 2.63, "nearest_O's_metals": "Zn at 2.19 Å (4 O), In at 2.29 Å (5 O), In at 2.30 Å (5 O)", "other_H_Å": 2.439, "Bader_charge_e": 0.56}, {"nearest_O_Å": 2.6, "its_metals": "In at 1.81 Å (5 O)", "other_H_Å": 2.439, "Bader_charge_e": -0.41}]}, "end_over_the_start_eV": {"r²SCAN": 0.48, "HSE06": 0.33, "DD-PBE0": 0.32, "HISS": 0.28, "HSE06, relaxed": 0.33}, "barrier_eV": {"r²SCAN": 1.27, "HSE06": 1.29, "DD-PBE0": 1.3, "HISS": 1.36, "HSE06, relaxed": 1.26}, "barrier's_range_across_methods": {"eV": 0.11, "percent_of_their_mean": 8}, "zero-point_change_eV": -0.01, "rates": {"100 °C": {"prefactor_THz": 7.4, "log10_of_the_rate_per_second": {"r²SCAN": -4.2, "HSE06": -4.5, "DD-PBE0": -4.6, "HISS": -5.6, "HSE06, relaxed": -4.1}, "range_in_decades": 1.5, "H's_rate_over_D's": 2.2}, "250 °C": {"prefactor_THz": 4.6, "log10_of_the_rate_per_second": {"r²SCAN": 0.5, "HSE06": 0.3, "DD-PBE0": 0.2, "HISS": -0.5, "HSE06, relaxed": 0.6}, "range_in_decades": 1.0, "H's_rate_over_D's": 2.0}, "400 °C": {"prefactor_THz": 3.3, "log10_of_the_rate_per_second": {"r²SCAN": 3.0, "HSE06": 2.9, "DD-PBE0": 2.8, "HISS": 2.3, "HSE06, relaxed": 3.1}, "range_in_decades": 0.8, "H's_rate_over_D's": 1.9}}}]}], "note_on_the_runs": "A run of rough relaxations has up to four, with the time of all and the steps of the longest.", "run_times": ["rough r²SCAN relaxations of a search, in our DFT code, 9 runs (170 atoms): 127 to 604 s each on 8 vCPUs (AMD EPYC).", "rough r²SCAN bands, with their saddles and descents, in our DFT code, 30 runs (170 atoms): 168 to 2,378 s each on 8 vCPUs (AMD EPYC).", "r²SCAN saddle search and single point, in our DFT code, 3 runs (170 atoms): 253 to 343 s each on 8 vCPUs (AMD EPYC).", "single points in HSE06, DD-PBE0, HISS, with the search for lower states, in our DFT code, 6 runs (170 atoms): 41 to 60 s each on one H200.", "HSE06 saddle search and single point, in our DFT code, 3 runs (170 atoms): 28 to 69 s each on one H200.", "r²SCAN relaxation and single point, in our DFT code, 3 runs (170 atoms): 233 to 290 s each on 8 vCPUs (AMD EPYC).", "HSE06 relaxation and single point, in our DFT code, 3 runs (170 atoms): 26 to 35 s each on one H200.", "the whole cell's rough r²SCAN force constants, by finite differences, in our DFT code, 4 runs (170 atoms): 165 to 203 s each on one H200.", "the whole cell's rough r²SCAN force constants, by finite differences, in our DFT code (170 atoms): 204 s on one H100.", "single points in r²SCAN, HSE06, DD-PBE0, HISS, with the search for lower states, in our DFT code, 2 runs (170 atoms): 46 to 92 s each on one H100."]}